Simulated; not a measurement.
{"formula": "Ta11Nb4B20", "space_group": "Immm", "property": "plasma frequency and Fermi velocity", "method": {"name": "r²SCAN", "program": "The DFT code and BoltzTraP2 26.3.1", "known_error": "In our tests on 28 metals, its plasma frequencies missed the measured ones by 13% in the median and were mostly too high, most of all in the magnets Fe and FeSn, at 1.7 and 2.6 times the measured."}, "notes": ["BoltzTraP2 interpolated the bands from 16503 irreducible k-points. The sums over the Fermi surface are at 300 K, without spin–orbit coupling. The plasma frequency is Drude's, unscreened. All electrons are taken to have one mean free path λ, which isn't calculated. Correlations that make electrons heavier are left out."], "structure": {"cell": {"a": 3.135, "b": 3.295, "c": 70.118}, "sites": [["Ta", "2a", 0, 0, 0], ["Ta", "4j", 0.5, 0, 0.0369], ["Ta", "4j", 0.5, 0, 0.1629], ["Ta", "4j", 0.5, 0, 0.237], ["Ta", "4j", 0.5, 0, 0.363], ["Ta", "4j", 0.5, 0, 0.4371], ["Nb", "4i", 0, 0, 0.2], ["Nb", "4i", 0, 0, 0.4001], ["B", "4i", 0, 0, 0.0871], ["B", "4i", 0, 0, 0.1128], ["B", "4i", 0, 0, 0.2871], ["B", "4i", 0, 0, 0.3129], ["B", "4i", 0, 0, 0.4872], ["B", "4j", 0.5, 0, 0.0732], ["B", "4j", 0.5, 0, 0.1267], ["B", "4j", 0.5, 0, 0.2732], ["B", "4j", 0.5, 0, 0.3268], ["B", "4j", 0.5, 0, 0.4733]], "relaxed_in": "r²SCAN", "starting_structure": "a guess, made by putting other elements into another crystal's structure, and relaxing or resizing it with learned potentials"}, "values": {"plasma_frequency_eV": 5.79, "rms_fermi_velocity_1e5_m_per_s": 7.3, "resistivity_times_mean_free_path_1e-16_ohm_m2": 11.2, "lowest_plasma_frequency_eV": 5.33, "highest_plasma_frequency_eV": 6.35, "resistivity_times_mean_free_path_along_best_axis_1e-16_ohm_m2": 9.01, "resistivity_times_mean_free_path_along_worst_axis_1e-16_ohm_m2": 14.3}, "ground_state": {"method": "r²SCAN", "program": "dft", "energy_above_hull_meV_per_atom": 0, "magnetic_order": "none"}, "notes_on_the_results": {"notes": ["The plasma frequency is 6.35 eV along a, 5.65 along b and 5.33 along c, with a root mean square of 5.79. On their own k-mesh, these sums have 0.25 states per eV and atom at the Fermi level.", "The resistivity times λ is 9.01 × 10⁻¹⁶ Ω m² along a, 11.5 along b and 14.3 along c, with a harmonic mean of 11.2."]}, "run_times": {"this_property": ["r²SCAN single point with band energies, 44 runs (35 atoms, 169 k-points): from 36 s (bands at 64 k-points) to 3.4 min (bands at 750 k-points) on 16 vCPUs, summing to 63 min.", "BoltzTraP2, band interpolation and Boltzmann transport, 5 runs (35 atoms, 16 bands): from 5 s (64 irreducible k-points) to 34 s (2,082 irreducible k-points) on 4 vCPUs (AMD EPYC), summing to 78 s.", "BoltzTraP2, band interpolation and Boltzmann transport, 2 runs (35 atoms, 16 bands): 1.7 min (5,547 irreducible k-points) and 20 min (16,503 irreducible k-points) on 32 vCPUs (Intel Xeon).", "Together these used 28 vCPU-hours."]}}